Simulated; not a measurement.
{"reaction": "Ta(CH3O)3(OH)2 + H2O → Ta(CH3O)2(OH)3 + CH3OH", "what": "Protolysis in the gas: the OH of H2O takes the place of CH3O on Ta, and that leaves with its H.", "about": "One reaction of two uncharged molecules in the gas. The first is a precursor for atomic layer or chemical vapour deposition, a fragment of one or the product of its earlier exchanges, and the other a co-reactant, etchant, by-product or radical that it may meet. Such reactions run where doses overlap, and are only analogues of those on a surface. The reaction was listed by rule, so the same pair may react faster in another way, and its molecules may never have been made. Each is taken as a monomer, though some, such as BH3 and many of Al's, dimerise. Formulas show which atoms are joined, and no multiple bonds.", "method": {"program": "PySCF 2.15.1, in Gaussian basis sets with density fitting. Elements beyond Kr have scalar-relativistic core potentials, and lighter ones no relativity.", "search": "The learned potential OrbMol-v2 searched each molecule's shapes, conformers and spins. It sought the path from random guesses with the bonds half made, and by drawing the free molecules together, and followed each saddle down on both sides. Isomers of one complex are taken to interconvert freely.", "structures": "The lowest few forms of each molecule and the lowest path's saddles were relaxed in ωB97X-D3(BJ), in def2-TZVP with def2-SVP on C and H. So were that path's intermediates, and the reactants' complex and the deepest one where the potential binds them by over 34 kJ/mol, in one whole spin. That functional also gave the harmonic vibrations (by finite differences), the dipoles, the Mayer bond orders and the Hirshfeld charges, whose free atoms are spherical, spin-restricted Hartree–Fock ones.", "energies": "Single points on those structures in def2-TZVPD, with no counterpoise correction. ωB97M-V is the main method, and each molecule has the spin that is lowest in it. Open shells are unrestricted, and so is a singlet saddle, pair's complex or molecule with a partly filled d shell, where ωB97X-D3(BJ) finds that lower. Those states were tested for stability only in that functional, from which the others start. The d⁰ molecules of Cr, Ru and Os were tested too, unless a doubt says otherwise, but are taken as open shells only where all four functionals prefer that by 8 kJ/mol or more, since exact exchange favours it. Other singlet molecules are restricted and untested. r²SCAN has no exact exchange, and usually puts barriers too low. Spin–orbit coupling is left out, but for the levels of free O, OH and halogen atoms, which are from separate first-order PBE0 runs in our DFT code.", "CCSD(T)": "On restricted Hartree–Fock orbitals with a frozen core, in def2-TZVPP, plus MP2's change on going to def2-QZVPP. It isn't extrapolated to a complete basis. Transition metals' outer s and p shells, and the d shells of Ga to Br and In to I, are correlated in these valence bases with no counterpoise correction, which overbinds their saddles and complexes (by up to 26 kJ/mol, or 39%, in a few tests in MP2).", "thermal_terms": "Ideal gases at 1 bar, of rigid rotors with unscaled harmonic vibrations, each in one conformer. The entropy of modes under about 100 cm⁻¹ is damped by Grimme's formula. All the methods share these terms.", "rates": "Transition-state theory from the free reactants over each saddle, with Eckart's tunnelling. That is in series with their meeting, as hard spheres 5 Å across, and with the products' parting, by detailed balance with such a meeting (or for a single product, with its falling apart at kT/h). They're forward rates, in the limit of high pressure, with any complex in a steady state. An error of 10 kJ/mol changes one eightfold at 300 °C. The shared entropies' error can be tenfold too, and isn't in the spread."}, "known_errors": ["Against measurements on small molecules, ωB97M-V missed three of our five marks. Its reaction enthalpies are off by 7 kJ/mol on average (8%) in 27 cases with no transition metal, which passed, and by 20 (24%) in 14 with one, which missed. Its 16 rates of abstraction are off threefold on average, which passed. Its 12 other rates are off twentyfold, and their changes between like cases by 106%, which missed. The worst are its only two of transition metals: Ti(NMe2)4 with NH3 is ten million times too slow, for no known reason, and Fe(CO)4 with H2, which changes spin, 20,000 times too fast. Its 20 activation energies are off by 7 kJ/mol (42%), which missed. In that order CCSD(T), which lacks that Ti case, is off by 6%, 16%, elevenfold, eightfold and 21%. Four more cases have no calculated rate. Nearly all the rates are of silanes and germanes, and none is of Mo, W, Ru, Rh or Ir, nor of an exchange between centres, a silylation, an addition to an oxo or a transfer of O.", "In 47 random cases with a rate, most of them small, a separate search from other random starts gave one over ten times higher in 1 (2%), by 300,000 times, and over ten times lower in 2.", "DFT refines only the potential's lowest saddle for a stage, unless that fails. "], "molecules": {"Ta(CH3O)3(OH)2": {"spin": "singlet", "reacting_bonds": ["Ta–O 1.89 Å, order 1.10"], "charges_e": ["Ta +0.87"], "dipole_D": 0.86, "symmetry_number": 1}, "H2O": {"spin": "singlet", "reacting_bonds": ["H–O 0.96 Å, order 1.00"], "dipole_D": 2.05, "symmetry_number": 2}, "Ta(CH3O)2(OH)3": {"spin": "singlet", "reacting_bonds": ["Ta–O 1.95 Å, order 1.06"], "charges_e": ["Ta +0.87"], "dipole_D": 1.33, "symmetry_number": 1}, "CH3OH": {"spin": "singlet", "reacting_bonds": ["H–O 0.96 Å, order 0.98"], "dipole_D": 1.78, "symmetry_number": 1}}, "reaction_enthalpy_at_298_K_kJ_mol": {"ωB97M-V": 9.1, "PW6B95-D3(BJ)": 9.0, "PBE0-D3(BJ)": 8.7, "r²SCAN-D4": 9.0, "CCSD(T)": 12.7, "range": "4.0 kJ/mol, 41% of their mean size", "signs": "agree"}, "of_which_zero_point_kJ_mol": 4.0, "reaction_entropy_at_298_K_J_mol_K": 5.2, "ωB97M-V_reaction_free_energy_at_1_bar_kJ_mol": {"100 °C": 6.6, "200 °C": 5.3, "300 °C": 3.9, "400 °C": 2.3}, "paths": [{"whole_spin": "singlet", "tries": 224, "path": "The lowest found. A lower one may exist.", "stages": [{"saddle_between": "the reactants' complex and the products' complex, by descents on the potential, whose saddle is like this one", "imaginary_mode_cm-1": "864i", "enthalpy_over_the_free_reactants_at_298_K_kJ_mol": {"ωB97M-V": -16.8, "PW6B95-D3(BJ)": -9.6, "PBE0-D3(BJ)": -15.0, "r²SCAN-D4": -23.1, "range": "13.5 kJ/mol, 84% of their mean size", "signs": "agree"}, "of_which_zero_point_kJ_mol": 1.5, "entropy_at_298_K_J_mol_K": -174.0, "parting": ["Ta–O 2.18 Å, order 0.54", "H–O 1.22 Å, order 0.49"], "forming": ["Ta–O 2.20 Å, order 0.57", "H–O 1.21 Å, order 0.47"], "charge_on_the_first_reactants_atoms_e": 0.01, "structure_Å": "Ta 0.00 0.00 0.00; C 3.05 0.40 0.80; H 3.78 -0.12 0.16; H 3.44 1.41 1.02; H 2.95 -0.17 1.74; O 1.82 0.48 0.15; C -0.52 -2.55 -1.70; H -0.59 -2.47 -2.79; H -1.54 -2.58 -1.26; H 0.01 -3.48 -1.45; O 0.19 -1.44 -1.19; C 0.27 2.28 2.20; H 0.19 3.00 1.37; H -0.20 2.72 3.10; H 1.34 2.10 2.41; O -0.40 1.08 1.85; O -1.84 -0.61 0.33; H -2.36 -0.22 1.03; O -0.49 1.51 -1.07; H -1.40 1.69 -1.33; O 0.45 -1.07 1.87; H -0.18 -1.77 2.08; H 0.04 0.02 2.24"}], "lowest_complexes_found": [{"what": "the products' complex", "enthalpy_over_the_free_reactants_at_298_K_kJ_mol": {"ωB97M-V": -44.0, "PW6B95-D3(BJ)": -36.7, "PBE0-D3(BJ)": -34.1, "r²SCAN-D4": -39.7, "range": "9.9 kJ/mol, 26% of their mean size", "signs": "agree"}, "entropy_at_298_K_J_mol_K": -154.1, "parting": ["Ta–O 2.35 Å, order 0.31", "H–O 2.08 Å, order 0.03"], "forming": ["Ta–O 2.01 Å, order 0.97", "H–O 0.97 Å, order 0.92"], "charge_on_the_first_reactants_atoms_e": 0.06}, {"what": "the reactants' complex", "enthalpy_over_the_free_reactants_at_298_K_kJ_mol": {"ωB97M-V": -44.1, "PW6B95-D3(BJ)": -39.7, "PBE0-D3(BJ)": -39.1, "r²SCAN-D4": -45.3, "range": "6.2 kJ/mol, 15% of their mean size", "signs": "agree"}, "entropy_at_298_K_J_mol_K": -148.9, "parting": ["Ta–O 1.92 Å, order 1.09", "H–O 0.97 Å, order 0.96"], "forming": ["Ta–O 2.40 Å, order 0.34", "H–O 2.67 Å, order 0.00"], "charge_on_the_first_reactants_atoms_e": -0.16}]}], "rates": {"°C": [100, 200, 300, 400], "log10_rate_constant_cm3_per_molecule_and_s": {"ωB97M-V": [-13.1, -13.3, -13.4, -13.5], "PW6B95-D3(BJ)": [-14.1, -14.1, -14.1, -14.0], "PBE0-D3(BJ)": [-13.3, -13.5, -13.6, -13.6], "r²SCAN-D4": [-12.2, -12.6, -12.8, -13.0], "range": [1.9, 1.5, 1.3, 1.0]}, "ωB97M-V_log10_chance_per_collision": [-3.8, -4.1, -4.2, -4.3], "ωB97M-V_limited_at_300_°C_by": "a saddle", "ωB97M-V_tunnelling_factor_at_the_highest_saddle": [1.0, 1.0, 1.0, 1.0]}, "doubts": ["Some of these results are doubtful; see the notes after them."], "notes_on_the_results": {"doubts": ["Its highest saddle lies below the free reactants in electronic energy, where transition-state theory overstates the rate. No barrier was sought on the way into the complex before it."]}, "run_times": ["search over shapes, conformers and spins, with the learned potential OrbMol-v2, 4 runs (3 to 20 atoms): 12 to 151 s each on 4 vCPUs (AMD EPYC, Intel Xeon).", "ωB97X-D3(BJ) relaxations and vibrations, and single points in four functionals, in PySCF, 2 runs (17 to 20 atoms): 2,359 to 4,513 s each on 8 vCPUs (AMD EPYC).", "ωB97X-D3(BJ) relaxations and vibrations, and single points in four functionals, in PySCF, 2 runs (3 to 6 atoms): 18 to 31 s each on 4 vCPUs (AMD EPYC).", "search for a reaction's path, with the learned potential OrbMol-v2, 2 runs (23 atoms): 584 to 1,234 s each on 16 vCPUs (AMD EPYC, Intel Xeon).", "ωB97X-D3(BJ) saddle search and vibrations, and single points in four functionals, in PySCF (23 atoms): 2,347 s on 16 vCPUs (AMD EPYC).", "ωB97X-D3(BJ) relaxation of a complex, its vibrations, and single points in four functionals, in PySCF, 2 runs (23 atoms): 1,893 to 6,150 s each on 16 vCPUs (AMD EPYC).", "CCSD(T) in a triple-zeta basis, and MP2 in that and a quadruple-zeta one, in PySCF, 2 runs (17 to 20 atoms): 5,504 to 9,613 s each on 32 vCPUs (AMD EPYC, Intel Xeon).", "CCSD(T) in a triple-zeta basis, and MP2 in that and a quadruple-zeta one, in PySCF, 2 runs (3 to 6 atoms): 5 to 21 s each on 4 vCPUs (AMD EPYC)."]}